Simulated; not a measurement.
{"formula": "BaSnSi2O6", "space_group": "Cmcm", "property": "orbital make-up of the electronic states", "method": {"name": "r²SCAN, with Löwdin's projections of the states", "program": "our DFT code", "known_error": "In our tests on 61 crystals, our DFT code and VASP agreed within 0.05 eV on a centre and 1 point on a share nine times in ten, but another choice of orbitals often changes a share by 10 to 60% of itself, and typically moves a centre by 0.1 eV, or by 0.3 for an early metal's d and 0.7 for a metal's p."}, "notes": ["Our DFT code projects the states on free atoms' orbitals, made orthogonal by Löwdin's method, and our own script averages over energy, so counts and shares are approximate.", "A shell's centre is the mean energy of the middle 80% of its filled states, over all its element's atoms, and its marks are the means around their 10% and 90% points. Its count includes its share of the bonds, so a formally empty shell has one too.", "What a shell has below the lowest energy that is counted, as in the 2s bands of N, O and F, is left out, so its count can be short.", "Energies are from the valence-band top, and states are counted down to −12 eV, or −17 for Ba 5p and Sn 5s. A shell may have gaps between its marks, so its centre is a mean and needn't be a level. Weight in a distant band can pull a mark far out, and the centre too.", "The shares of the highest filled and the lowest empty state are means over any states that are degenerate with them. Those within 0.3 eV can differ, since a flatter band nearby can outweigh that state.", "The rest of the states lies in shells that aren't named, such as most elements' outer s, or in no orbital, as between the atoms. Most metals' empty p shells aren't projected on, so their neighbours' counts and shares take in part of that weight.", "The empty d shell of Ba is projected on for the shares, and not for the counts.", "The d shell of Ba is wide enough to take in part of the neighbours' states, so its weight in the filled states can be too high.", "These states are calculated without spin–orbit coupling, which would split Ba 5p and Sn 5p.", "The remaining notes are on the crystal's structure and ground state.", "The gap in r²SCAN is typically 20 to 30% too narrow, by our tests."], "structure": {"cell": {"a": 5.435, "b": 15.449, "c": 7.205}, "sites": [["Ba", "4c", 0, 0.2851, 0.25], ["Sn", "4c", 0, 0.5792, 0.25], ["Si", "8f", 0, 0.104, 0.5268], ["O", "4a", 0, 0, 0], ["O", "4c", 0, 0.8727, 0.25], ["O", "16h", 0.2463, 0.147, 0.057]], "relaxed_in": "r²SCAN", "starting_structure": "a guess, made by putting other elements into another crystal's structure, and relaxing or resizing it with learned potentials"}, "values": {"filled_shells": {"Ba 5p": {"electrons_per_atom": 5.9, "centre_eV": -11.17, "lower_mark_eV": -11.3, "upper_mark_eV": -10.2}, "Sn 5s": {"electrons_per_atom": 1.6, "centre_eV": -3.54, "lower_mark_eV": -7.3, "upper_mark_eV": -0.1}, "Sn 5p": {"electrons_per_atom": 1.2, "centre_eV": -2.8, "lower_mark_eV": -5.6, "upper_mark_eV": -0.1}, "Si 3p": {"electrons_per_atom": 0.9, "centre_eV": -5.62, "lower_mark_eV": -8.8, "upper_mark_eV": -3.0}, "O 2p": {"electrons_per_atom": 5.2, "centre_eV": -3.69, "lower_mark_eV": -7.4, "upper_mark_eV": -1.7}}, "shares_within_0.3_eV_of_the_valence_band_top_percent": {"O 2p": 36, "Sn 5s": 34, "Sn 5p": 22, "Ba 5d": 3, "Si 3p": 1, "the rest": 3}, "shares_within_0.3_eV_of_the_conduction_band_bottom_percent": {"Sn 5p": 55, "O 2p": 8, "Ba 5d": 8, "Sn 5s": 4, "Si 3p": 2, "the rest": 23}, "shares_of_the_highest_filled_state_percent": {"Sn 5s": 37, "O 2p": 32, "Sn 5p": 24, "Ba 5d": 5, "the rest": 2}, "shares_of_the_lowest_empty_state_percent": {"Sn 5p": 49, "Ba 5d": 9, "O 2p": 7, "Sn 5s": 3, "Si 3p": 3, "the rest": 29}}, "ground_state": {"method": "r²SCAN", "program": "our DFT code", "energy_above_hull_meV_per_atom": 1, "magnetic_order": "none"}, "notes_on_the_results": {"notes": ["The highest energy at which Ba 5p holds most of the states is −11.03 eV, and the next band begins 1.15 eV above that."]}, "run_times": {"this_property": ["Our DFT code, r²SCAN single point with density of states, 2 runs (20 atoms, 100 k-points, 968-point k-mesh for the density of states): 38 to 44 s each on 16 vCPUs (AMD EPYC).", "Of these, the runs added for the analysis of the shells (methods run: r²SCAN) used 10 vCPU-minutes.", "Of these, the runs added for the analysis of the band edges (methods run: r²SCAN) used 12 vCPU-minutes.", "A calculation may also rest on runs that weren't added for it."]}}